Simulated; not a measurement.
{"material": "Fm-3m Ir₂P(110) on Pnma GdScO₃(100)", "family": "metals on semiconductors and insulators", "design": {"substrate": "GdScO3", "film": "Ir2P", "fit": 1}, "method": "One abrupt interface between two stoichiometric slabs in vacuum, at 0 K, with the film strained to the substrate. Indices are on the axes of each space group's standard setting. Each crystal was relaxed beforehand in r²SCAN+rVV10 in VASP. The learned potential PET-MAD ranked its faces and endings, and with D3 chose the arrangement, and but for magnetic metals and some other magnets set the film's thinning and inner displacements and each slab's far face, which DFT holds as they are. r²SCAN+rVV10 in our DFT code (PAW, 480 eV, dipole correction) relaxed up to 6 Å on each side of the interface, and the same atoms of each slab alone, for up to three pairs of endings. The values are those of the pair with the highest work of separation less the cost of its two cuts, which is the potential's less what the bare slabs gain in DFT. Band edges are those of the unstrained bulk crystals in HSE06, plus any spin–orbit shift from r²SCAN in VASP, lined up by the atoms' potentials in each slab's middle, and followed to the interface along any field there.", "check_against_measurements": {"summary": "The barriers were compared with published measurements on 249 pairs, whatever face was measured and with a pair's two barriers related by its measured gap, and were 0.45 eV off for electrons and 0.53 for holes (root mean square), with the largest misses on wide gaps. Their differences between two substrates under one metal beat predicting none, though for electrons only narrowly without the gaps of over 5 eV, but those between two metals on one substrate didn't: they were 0.44 eV off against 0.38, though 70% of those measured at 0.2 eV or more had the right sign. The works were compared with those of 62 pairs, mostly from liquid drops on ceramics or glass and then raised by 28% (the median by which the solid metals' calculated surface energies exceed their liquids' measured surface tensions), and were 0.76 J/m² too high on average, most of all on nitrides, SiC and diamond, and their differences were worse than predicting none (1.04 against 0.54 J/m²). The dipole is unchecked. Where two metals' barriers were calculated to differ by 0.65 eV or more, the measured difference was typically a third of that, so a ranking of metals is the calculation's, and may not hold in real contacts. The 25 electron barriers that were calculated at 0.6 eV or less, with 1.5 eV or more for holes, were 0.5 eV too low on average. About a fifth of the library was added after this comparison: most of its magnets, ordered alloys and semimetals, every crystal of over 24 atoms, and those with Pr, Nd or a noble gas. Eleven electron barriers with those metals, seven of them Cr's, were then 0.77 eV off, or 0.43 without Cr on BN, which was 2.2 eV too low. Three more were stopped unfinished.", "properties": {"electron barrier": {"bar": "missed, with an error in a change of substrate of 0.63 eV, against a bar of 0.40 and 1.31 for predicting no change", "least_change_taken_as_resolved": "0.65 eV"}, "hole barrier": {"bar": "missed, with an error in a change of substrate of 0.80 eV, against a bar of 0.40 and 1.71 for predicting no change", "least_change_taken_as_resolved": "0.8 eV"}}, "failed": {"a barrier's change between two metals on one substrate": "an error of 0.44 eV, against a bar of 0.40 and 0.38 for predicting no change", "work of separation": "an error in a change of 1.04 J/m², against a bar of 0.45 and 0.54 for predicting no change"}}, "known_limit": "Against measurements of liquid metals on crystals with a gap, this method's works of separation did worse than predicting no change. They are those of ideal, clean faces, and can be many times the measured ones, above all on diamond, SiC and nitrides. Where our DFT code holds a lanthanide's 4f shell in the core, it uses pslibrary's PAW files with an added f projector. That projector was set by agreement with VASP, so a repeat in VASP isn't wholly independent.", "warnings": ["The 4f electrons of Gd are held in the core, as for a trivalent atom, by pslibrary's PAW files with an added f projector that was set by agreement with VASP.", "Nothing tests how far the two crystals would react in time, or whether this interface could be grown. Other faces, endings or oxygen contents can give very different values."], "substrate": {"formula": "GdScO3", "space_group": "Pnma", "lattice_lengths_A": [5.74, 7.91, 5.451], "face": "(100)", "cells_in_the_ending": 1, "outer_planes_before_relaxing": "O₂, GdO at 0.8 Å, Sc₂O at 1.2 Å, Gd at 1.5 Å", "on_the_relaxed_bare_face": "each element's outermost atom lies at a depth of 0.0 Å for O, 0.7 Å for Gd and 0.9 Å for Sc", "hse06_gap_eV": 6.28, "r2scan_rvv10_gap_without_spin_orbit_coupling_eV": 5.03, "spin_orbit_coupling_included": true, "bare_ionisation_energy_eV": 7.05, "bare_electron_affinity_eV": 0.76}, "film": {"formula": "Ir2P", "space_group": "Fm-3m", "lattice_lengths_A": [5.531, 5.531, 5.531], "face": "(110)", "cells_in_the_ending": 1, "outer_planes_before_relaxing": "Ir₂P, Ir₂P at 2.0 Å", "on_the_relaxed_bare_face": "each element's outermost atom lies at a depth of 0.0 Å for P and 0.1 Å for Ir", "note": "The lattice lengths are the unstrained crystal's, and the bare levels the strained film's.", "bare_work_function_eV": 5.13}, "fit": "2 cells of Ir₂P(110) on 1 of GdScO₃(100), with [001] along [001], in 43.1 Å² and 106 atoms; the film is strained by +1.1% and −1.4% in the plane and −0.4% along its normal", "values": {"electron_barrier_eV": 3.28, "hole_barrier_eV": 3.0, "work_of_separation_J_per_m2": 1.7, "shortest_distance_across_A": 2.04, "interface_dipole_eV": 1.08}, "standard_errors": {}, "definitions": {"electron_barrier_eV": "The substrate's conduction edge less the Fermi level.", "hole_barrier_eV": "The Fermi level less the substrate's valence edge.", "work_of_separation_J_per_m2": "The energy to part the interface into two relaxed slabs, with the film still strained.", "shortest_distance_across_A": "The shortest distance between an atom of the substrate and one of the film.", "interface_dipole_eV": "How far joining raises the film's levels against the substrate's, from where a common vacuum level puts them."}, "search": ["the learned potential PET-MAD, with D3's dispersion, relaxed 32 placings, and has a work of separation of 1.76 J/m² for this one", "GdScO₃ ends, before relaxing and in one cell of its face, in O₂, GdO at 0.8 Å, Sc₂O at 1.2 Å, Gd at 1.5 Å", "Ir₂P ends, before relaxing and in one cell of its face, in Ir₂P, Ir₂P at 2.0 Å", "the potential has no spin, and was given Y in place of Gd"], "other_endings": [], "bonding": "shortest distance across 2.04 Å (Ir–O, the film's atom first); contacts within 1.17 times their covalent radii and 0.7 Å of both atoms' shortest: Ir–O 4.6 per nm² at 2.04 Å, Ir–Sc 4.6 per nm² at 3.29 Å, Ir–Gd 4.6 per nm² at 3.59–3.60 Å", "structure": {"cell_A": [[5.451, 0.0, 0.0], [0.0, 7.91, 0.0], [0.0, 0.0, 44.8]], "symbols": "O O Gd O Sc Sc O Gd O O O O Gd O Sc Sc O Gd O O O O Gd O Sc Sc O Gd O O O O Gd O Sc Sc O Gd O O O O Gd O Sc Sc O Gd O O O O Gd O Sc Sc O Gd O O O O Gd O Sc Sc O Gd O O Ir Ir P Ir Ir P Ir Ir P Ir Ir P Ir Ir P Ir Ir P Ir Ir P Ir Ir P Ir Ir P Ir Ir P Ir Ir P Ir Ir P", "substrate_atoms": 70, "positions_from_the_learned_potential_A": [[3.46, 3.82, 7.17], [3.46, 0.14, 7.18], [2.82, 5.93, 7.86], [0.58, 1.98, 7.62], [5.28, 0.12, 8.03], [5.28, 3.84, 8.03], [4.93, 5.93, 8.19], [2.66, 1.98, 8.17], [1.58, 4.5, 9.12], [1.58, 7.36, 9.12], [4.43, 3.44, 9.77], [4.43, 0.51, 9.77], [0.15, 5.93, 10.44], [2.0, 1.98, 10.44], [2.69, 0.02, 10.8], [2.69, 3.94, 10.8], [3.4, 5.93, 11.04], [5.34, 1.98, 11.19], [1.07, 4.5, 11.95], [1.07, 7.37, 11.95], [3.77, 3.44, 12.54], [3.77, 0.51, 12.54], [2.63, 5.93, 13.3], [0.68, 1.98, 13.35], [0.0, 0.0, 13.65], [0.0, 3.95, 13.65], [4.77, 5.93, 13.95], [2.83, 1.98, 14.01], [1.68, 4.47, 14.77], [1.68, 7.4, 14.77], [4.41, 3.44, 15.41], [4.41, 0.51, 15.41], [0.1, 5.93, 16.17], [2.05, 1.98, 16.22], [2.73, 0.0, 16.52], [2.73, 3.95, 16.52], [3.41, 5.93, 16.82], [5.35, 1.98, 16.88], [1.04, 4.47, 17.64], [1.04, 7.4, 17.64], [3.77, 3.44, 18.28], [3.77, 0.51, 18.28], [2.63, 5.93, 19.04], [0.68, 1.98, 19.09], [0.0, 0.0, 19.39], [0.0, 3.95, 19.39], [4.77, 5.93, 19.69], [2.83, 1.98, 19.75], [1.68, 4.47, 20.51], [1.68, 7.4, 20.51], [4.4, 3.42, 21.13], [4.39, 0.54, 21.12], [0.11, 5.93, 21.89], [2.03, 1.98, 21.93], [2.73, 0.02, 22.24], [2.74, 3.94, 22.23], [3.41, 5.94, 22.53], [5.34, 1.97, 22.6], [1.05, 4.47, 23.31], [1.03, 7.42, 23.3], [3.82, 3.4, 23.98], [3.82, 0.56, 23.97], [2.71, 5.92, 24.69], [0.63, 1.98, 24.79], [0.04, 7.84, 25.05], [0.04, 4.02, 25.06], [4.83, 5.93, 25.14], [2.72, 1.98, 25.42], [1.94, 4.2, 25.87], [1.94, 7.66, 25.85], [4.25, 1.95, 37.59], [1.47, 5.9, 37.59], [2.85, 7.89, 37.63], [1.49, 7.88, 35.68], [4.22, 7.88, 35.68], [0.13, 5.9, 35.71], [4.21, 5.9, 33.75], [1.49, 1.95, 33.75], [2.85, 7.88, 33.74], [1.49, 7.88, 31.8], [4.22, 7.88, 31.81], [0.13, 5.9, 31.82], [4.19, 5.91, 29.89], [1.5, 5.9, 29.88], [2.88, 7.9, 29.83], [1.64, 7.89, 27.85], [4.37, 0.03, 27.96], [0.13, 5.91, 28.02], [4.25, 5.9, 37.59], [1.47, 1.95, 37.59], [2.85, 3.93, 37.63], [1.49, 3.92, 35.68], [4.22, 3.92, 35.68], [0.13, 1.95, 35.71], [4.21, 1.95, 33.75], [1.49, 5.9, 33.75], [2.85, 3.93, 33.74], [1.49, 3.92, 31.8], [4.22, 3.93, 31.81], [0.14, 1.95, 31.82], [4.22, 1.95, 29.9], [1.5, 1.94, 29.86], [2.88, 3.91, 29.83], [1.65, 3.9, 27.85], [4.38, 3.88, 27.96], [0.21, 1.95, 27.93]], "relaxed_positions_A": [[3.46, 3.82, 7.17], [3.46, 0.14, 7.18], [2.82, 5.93, 7.86], [0.58, 1.98, 7.62], [5.28, 0.12, 8.03], [5.28, 3.84, 8.03], [4.93, 5.93, 8.19], [2.66, 1.98, 8.17], [1.58, 4.5, 9.12], [1.58, 7.36, 9.12], [4.43, 3.44, 9.77], [4.43, 0.51, 9.77], [0.15, 5.93, 10.44], [2.0, 1.98, 10.44], [2.69, 0.02, 10.8], [2.69, 3.94, 10.8], [3.4, 5.93, 11.04], [5.34, 1.98, 11.19], [1.07, 4.5, 11.95], [1.07, 7.37, 11.95], [3.77, 3.44, 12.54], [3.77, 0.51, 12.54], [2.63, 5.93, 13.3], [0.68, 1.98, 13.35], [0.0, 0.0, 13.65], [0.0, 3.95, 13.65], [4.77, 5.93, 13.95], [2.83, 1.98, 14.01], [1.68, 4.47, 14.77], [1.68, 7.4, 14.77], [4.41, 3.44, 15.41], [4.41, 0.51, 15.41], [0.1, 5.93, 16.17], [2.05, 1.98, 16.22], [2.73, 0.0, 16.52], [2.73, 3.95, 16.52], [3.41, 5.93, 16.82], [5.35, 1.98, 16.88], [1.04, 4.47, 17.64], [1.04, 7.4, 17.64], [3.77, 3.44, 18.28], [3.77, 0.51, 18.28], [2.63, 5.93, 19.04], [0.68, 1.98, 19.09], [0.0, 0.0, 19.39], [0.0, 3.95, 19.39], [4.77, 5.93, 19.69], [2.83, 1.98, 19.75], [1.68, 4.47, 20.51], [1.68, 7.4, 20.51], [4.41, 3.44, 21.14], [4.41, 0.51, 21.14], [0.11, 5.93, 21.89], [2.06, 1.98, 21.98], [2.74, 0.01, 22.26], [2.74, 3.94, 22.26], [3.39, 5.93, 22.54], [5.34, 1.98, 22.63], [1.04, 4.43, 23.33], [1.04, 7.43, 23.33], [3.82, 3.42, 24.01], [3.82, 0.53, 24.01], [2.72, 5.93, 24.74], [0.6, 1.98, 24.86], [0.06, 7.84, 25.07], [0.06, 4.02, 25.07], [4.87, 5.93, 25.22], [2.73, 1.98, 25.51], [1.94, 4.18, 25.93], [1.94, 7.68, 25.92], [4.16, 1.96, 37.72], [1.38, 5.92, 37.72], [2.76, 7.9, 37.76], [1.4, 7.9, 35.81], [4.13, 7.9, 35.81], [0.04, 5.92, 35.84], [4.12, 5.92, 33.88], [1.4, 1.96, 33.88], [2.76, 7.9, 33.87], [1.42, 7.9, 31.91], [4.14, 7.9, 31.94], [0.05, 5.92, 31.93], [4.1, 5.92, 30.0], [1.4, 5.92, 29.97], [2.76, 7.9, 29.95], [1.56, 7.89, 27.92], [4.28, 0.04, 28.12], [0.07, 5.92, 28.11], [4.16, 5.92, 37.72], [1.38, 1.97, 37.72], [2.76, 3.95, 37.76], [1.4, 3.94, 35.81], [4.13, 3.94, 35.81], [0.04, 1.96, 35.84], [4.12, 1.96, 33.88], [1.4, 5.92, 33.88], [2.76, 3.94, 33.87], [1.42, 3.94, 31.91], [4.14, 3.94, 31.94], [0.06, 1.96, 31.92], [4.11, 1.96, 30.02], [1.39, 1.96, 29.94], [2.76, 3.93, 29.95], [1.56, 3.94, 27.92], [4.28, 3.89, 28.12], [0.13, 1.97, 28.02]], "largest_force_eV_per_A": 0.079}, "run_times": ["structure search with the learned potential PET-MAD and D3 (106 atoms): 298 s on 16 vCPUs (AMD EPYC).", "r²SCAN+rVV10 potentials and edges of a bulk crystal in our DFT code (20 atoms): 10 s on 16 vCPUs (AMD EPYC).", "HSE06 band edges of a bulk crystal in our DFT code (20 atoms): 62 s on 60 vCPUs (AMD EPYC).", "r²SCAN+rVV10 relaxation of a slab in our DFT code, 2 runs (70 to 106 atoms): 115 to 3,602 s each on 16 vCPUs (AMD EPYC, Intel Xeon).", "r²SCAN+rVV10 single point of a slab in our DFT code, 2 runs (70 to 106 atoms): 111 to 1,342 s each on 16 vCPUs (AMD EPYC, Intel Xeon).", "r²SCAN+rVV10 relaxation of a slab in our DFT code (36 atoms): 38 s on 16 vCPUs (Intel Xeon).", "r²SCAN+rVV10 single point of a slab in our DFT code (36 atoms): 25 s on 16 vCPUs (Intel Xeon)."]}